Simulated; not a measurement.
{"formula": "PdAuSe4", "space_group": "P2/m", "property": "orbital make-up of the electronic states", "method": {"name": "r²SCAN, with Löwdin's projections of the states", "program": "our DFT code", "known_error": "In our tests on 61 crystals, our DFT code and VASP agreed within 0.05 eV on a centre and 1 point on a share nine times in ten, but another choice of orbitals often changes a share by 10 to 60% of itself, and typically moves a centre by 0.1 eV, or by 0.3 for an early metal's d and 0.7 for a metal's p."}, "notes": ["Our DFT code projects the states on free atoms' orbitals, made orthogonal by Löwdin's method, and our own script averages over energy, so counts and shares are approximate.", "A shell's centre is the mean energy of the middle 80% of its filled states, over all its element's atoms, and its marks are the means around their 10% and 90% points. Its count includes its share of the bonds, so a formally empty shell has one too.", "Energies are from the Fermi level, and states are counted down to −12 eV, or −17 for Se 4p. A shell may have gaps between its marks, so its centre is a mean and needn't be a level. Weight in a distant band can pull a mark far out, and the centre too.", "Densities of states are of both spins, and are converged to about 5%, except beside narrow peaks and in dips. Those at the Fermi level are averaged over about 0.1 eV, so beside a steep edge they take in its tail.", "The rest of the states lies in shells that aren't named, such as most elements' outer s, or in no orbital, as between the atoms. Most metals' empty p shells aren't projected on, so their neighbours' counts and shares take in part of that weight.", "These states are calculated without spin–orbit coupling, which would split Au 5d and Se 4p."], "values": {"filled_shells": {"Pd 4d": {"electrons_per_atom": 8.8, "centre_eV": -3.83, "lower_mark_eV": -5.6, "upper_mark_eV": -2.0}, "Au 5d": {"electrons_per_atom": 9.3, "centre_eV": -4.97, "lower_mark_eV": -6.6, "upper_mark_eV": -3.2}, "Se 4p": {"electrons_per_atom": 4.3, "centre_eV": -3.77, "lower_mark_eV": -6.5, "upper_mark_eV": -1.3}}, "states_at_the_fermi_level_per_eV_per_atom": 0.43, "mean_states_per_eV_per_atom_in_ranges_from_the_fermi_level": {"−1.5 to 0 eV": 0.28, "−0.3 to 0 eV": 0.36, "0 to 0.3 eV": 0.44, "0 to 1.5 eV": 0.55}, "shares_at_the_fermi_level_percent": {"Se 4p": 63, "Pd 4d": 25, "Au 5d": 5, "the rest": 7}, "states_at_the_fermi_level_per_eV_per_atom_of_its_element": {"Pd 4d": 0.64, "Au 5d": 0.12, "Se 4p": 0.41}}, "structure": {"cell": {"a": 4.983, "b": 3.775, "c": 7.233, "beta": 90.93}, "sites": [["Pd", "1a", 0, 0, 0], ["Au", "1f", 0, 0.5, 0.5], ["Se", "2m", 0.21, 0, 0.3225], ["Se", "2n", 0.316, 0.5, 0.8959]], "relaxed_in": "r²SCAN", "starting_structure": "a guess, made by putting other elements into another crystal's structure, and relaxing or resizing it with learned potentials"}, "ground_state": {"method": "r²SCAN", "program": "our DFT code", "energy_above_hull_meV_per_atom": 3, "magnetic_order": "none"}, "notes_on_the_results": {"notes": ["Within 1.5 eV of the Fermi level the density of states, per eV and atom and averaged over about 0.1 eV, is highest (0.82) at +1.05 eV. It stays above half of that from −0.08 to +1.28 eV. Within 1.5 eV of the Fermi level it is lowest (0.13) at the upper end of that range."]}, "run_times": {"this_property": ["Our DFT code, r²SCAN single point with density of states (6 atoms, 350 k-points, 1,989-point k-mesh for the density of states): 21 s on 16 vCPUs (AMD EPYC)."]}}